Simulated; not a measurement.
{"series": "Pairs of S on a site of N with a defect on a site of Ga in wurtzite GaN, at the charge +1", "what_changes": "the partner", "about": "These values are gathered from the members' own records, and the series may have further members that aren't given here. A pair of members is compared in the methods that have both. The methods disagree on it if two put it in opposite orders, each by more than any stated margin, and it's otherwise too close to tell if one is within that margin. Signs are counted likewise. A percentage is null where the mean size is within the margin. Agreement between methods doesn't show that they're right.", "quantities": [{"quantity": "the relaxation volume with the Fermi level tied to the conduction band's edge, in Å³", "methods_and_checks": ["Plane-wave PAW DFT, from supercells' stresses, with each method on its own lattice. Against measurements, and as a share of their mean size, HSE06 missed the volumes of 12 dopants in Si, Ge, GaAs and diamond by 20% on average, the pressure shifts of 16 levels in Si, Ge, GaAs and InP by 19%, and the traceless dipoles of 6 defects in Si and diamond by 26%, with every clear sign right. Most of those levels' shifts are largely the band's own. No other host was checked, and so no oxide or nitride."], "members": [{"member": "B on a site of Ga", "HSE06": 6.0, "DD-r²SCAN": 6.2, "r²SCAN": 6.0}, {"member": "Ca on a site of Ga", "HSE06": 28.9, "DD-r²SCAN": 28.6, "r²SCAN": 28.3}, {"member": "Cd on a site of Ga", "HSE06": 26.5, "DD-r²SCAN": 26.3, "HSEsol": 25.3}, {"member": "Fe on a site of Ga", "HSE06": 19.4, "DD-r²SCAN": 19.3, "r²SCAN": 19.0}, {"member": "Li on a site of Ga", "HSE06": 18.8, "DD-r²SCAN": 18.7, "HSEsol": 17.8}, {"member": "Mn on a site of Ga", "HSE06": 19.6, "DD-r²SCAN": 19.6, "r²SCAN": 19.3}, {"member": "a vacancy of Ga", "HSE06": 16.7, "DD-r²SCAN": 16.4, "r²SCAN": 15.6}], "agreement": {"margin": 0.7, "all methods": {"on_each_member's_sign": {"agree": 7, "disagree": 0}, "on_each_pair's_order": {"agree": 19, "disagree": 0, "too_close_to_tell": 2}}, "DD-r²SCAN against HSE06": {"on_each_member's_sign": {"agree": 7, "disagree": 0}, "on_each_pair's_order": {"agree": 19, "disagree": 0, "too_close_to_tell": 2}, "mean_difference": -0.114, "mean_absolute_difference_as_percent_of_the_mean_size": 0.9, "mean_absolute_difference_in_changes_between_members_as_percent_of_their_mean_size": 2.5}, "r²SCAN against HSE06": {"on_each_member's_sign": {"agree": 5, "disagree": 0}, "on_each_pair's_order": {"agree": 9, "disagree": 0, "too_close_to_tell": 1}, "mean_difference": -0.48, "mean_absolute_difference_as_percent_of_the_mean_size": 2.6, "mean_absolute_difference_in_changes_between_members_as_percent_of_their_mean_size": 5.1}, "HSEsol against HSE06": {"on_each_member's_sign": {"agree": 2, "disagree": 0}, "on_each_pair's_order": {"agree": 1, "disagree": 0}, "mean_difference": -1.1, "mean_absolute_difference_as_percent_of_the_mean_size": 4.9, "mean_absolute_difference_in_changes_between_members_as_percent_of_their_mean_size": 2.6}}}]}